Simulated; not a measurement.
{"reaction": "TaH2Cp2F + HF → TaHCp2F2 + H2", "what": "Protolysis in the gas: the F of HF takes the place of H on Ta, and that leaves with its H.", "abbreviations": {"Cp": "cyclopentadienyl, C5H5"}, "about": "One reaction of two uncharged molecules in the gas. The first is a precursor for atomic layer or chemical vapour deposition, a fragment of one or the product of its earlier exchanges, and the other a co-reactant, etchant, by-product or radical that it may meet. Such reactions run where doses overlap, and are only analogues of those on a surface. The reaction was listed by rule, so the same pair may react faster in another way, and its molecules may never have been made. Each is taken as a monomer, though some, such as BH3 and many of Al's, dimerise. Formulas show which atoms are joined, and no multiple bonds.", "method": {"program": "PySCF 2.15.1, in Gaussian basis sets with density fitting. Elements beyond Kr have scalar-relativistic core potentials, and lighter ones no relativity.", "search": "The learned potential OrbMol-v2 searched each molecule's shapes, conformers and spins. It sought the path from random guesses with the bonds half made, and by drawing the free molecules together, and followed each saddle down on both sides. Isomers of one complex are taken to interconvert freely.", "structures": "The lowest few forms of each molecule and the lowest path's saddles were relaxed in ωB97X-D3(BJ), in def2-TZVP with def2-SVP on C and H. So were that path's intermediates, and the reactants' complex and the deepest one where the potential binds them by over 34 kJ/mol, in one whole spin. That functional also gave the harmonic vibrations (by finite differences), the dipoles, the Mayer bond orders and the Hirshfeld charges, whose free atoms are spherical, spin-restricted Hartree–Fock ones.", "energies": "Single points on those structures in def2-TZVPD, with no counterpoise correction. ωB97M-V is the main method, and each molecule has the spin that is lowest in it. Open shells are unrestricted, and so is a singlet saddle, pair's complex or molecule with a partly filled d shell, where ωB97X-D3(BJ) finds that lower. Those states were tested for stability only in that functional, from which the others start. The d⁰ molecules of Cr, Ru and Os were tested too, unless a doubt says otherwise, but are taken as open shells only where all four functionals prefer that by 8 kJ/mol or more, since exact exchange favours it. Other singlet molecules are restricted and untested. r²SCAN has no exact exchange, and usually puts barriers too low. Spin–orbit coupling is left out, but for the levels of free O, OH and halogen atoms, which are from separate first-order PBE0 runs in our DFT code.", "thermal_terms": "Ideal gases at 1 bar, of rigid rotors with unscaled harmonic vibrations, each in one conformer. The entropy of modes under about 100 cm⁻¹ is damped by Grimme's formula. All the methods share these terms.", "rates": "Transition-state theory from the free reactants over each saddle, with Eckart's tunnelling. That is in series with their meeting, as hard spheres 5 Å across, and with the products' parting, by detailed balance with such a meeting (or for a single product, with its falling apart at kT/h). They're forward rates, in the limit of high pressure, with any complex in a steady state. An error of 10 kJ/mol changes one eightfold at 300 °C. The shared entropies' error can be tenfold too, and isn't in the spread."}, "known_errors": ["Against measurements on small molecules, ωB97M-V missed three of our five marks. Its reaction enthalpies are off by 7 kJ/mol on average (8%) in 27 cases with no transition metal, which passed, and by 20 (24%) in 14 with one, which missed. Its 16 rates of abstraction are off threefold on average, which passed. Its 12 other rates are off twentyfold, and their changes between like cases by 106%, which missed. The worst are its only two of transition metals: Ti(NMe2)4 with NH3 is ten million times too slow, for no known reason, and Fe(CO)4 with H2, which changes spin, 20,000 times too fast. Its 20 activation energies are off by 7 kJ/mol (42%), which missed. In that order CCSD(T), which lacks that Ti case, is off by 6%, 16%, elevenfold, eightfold and 21%. Four more cases have no calculated rate. Nearly all the rates are of silanes and germanes, and none is of Mo, W, Ru, Rh or Ir, nor of an exchange between centres, a silylation, an addition to an oxo or a transfer of O.", "In 47 random cases with a rate, most of them small, a separate search from other random starts gave one over ten times higher in 1 (2%), by 300,000 times, and over ten times lower in 2.", "DFT refines only the potential's lowest saddle for a stage, unless that fails. "], "molecules": {"TaH2Cp2F": {"spin": "singlet", "reacting_bonds": ["Ta–H 1.74 Å, order 0.84"], "charges_e": ["Ta +0.40"], "dipole_D": 3.95, "symmetry_number": 1}, "HF": {"spin": "singlet", "reacting_bonds": ["H–F 0.93 Å, order 0.97"], "dipole_D": 1.9, "symmetry_number": 1}, "TaHCp2F2": {"spin": "singlet", "reacting_bonds": ["Ta–F 2.00 Å, order 0.84"], "charges_e": ["Ta +0.53"], "dipole_D": 5.24, "symmetry_number": 1}, "H2": {"spin": "singlet", "reacting_bonds": ["H–H 0.76 Å, order 1.00"], "dipole_D": 0.0, "symmetry_number": 2}}, "reaction_enthalpy_at_298_K_kJ_mol": {"ωB97M-V": -90.3, "PW6B95-D3(BJ)": -94.6, "PBE0-D3(BJ)": -81.8, "r²SCAN-D4": -106.2, "range": "24.4 kJ/mol, 26% of their mean size", "signs": "agree"}, "of_which_zero_point_kJ_mol": -10.9, "ωB97M-V_reaction_free_energy_at_1_bar_kJ_mol": {"100 °C": -84.7, "200 °C": -83.3, "300 °C": -82.1, "400 °C": -81.0}, "paths": [{"whole_spin": "singlet", "tries": 208, "path": "The lowest found. A lower one may exist.", "stages": [{"saddle_between": "the reactants' complex and the products' complex, by descents on the potential, whose saddle is like this one", "imaginary_mode_cm-1": "608i", "enthalpy_over_the_free_reactants_at_298_K_kJ_mol": {"ωB97M-V": 47.7, "PW6B95-D3(BJ)": 37.7, "PBE0-D3(BJ)": 47.3, "r²SCAN-D4": 25.6, "range": "22.1 kJ/mol, 56% of their mean size", "signs": "agree"}, "of_which_zero_point_kJ_mol": 2.8, "entropy_at_298_K_J_mol_K": -144.5, "parting": ["Ta–H 2.01 Å, order 0.41", "H–F 1.25 Å, order 0.32"], "forming": ["Ta–F 2.36 Å, order 0.37", "H–H 0.91 Å, order 0.52"], "other_bonds_between_the_two": ["Ta–H 2.11 Å, order 0.16"], "charge_on_the_first_reactants_atoms_e": 0.21, "structure_Å": "Ta 0.00 0.00 0.00; C -1.58 1.20 1.44; H -2.49 1.56 0.98; C -1.40 -0.05 2.08; H -2.17 -0.81 2.20; C -0.05 -0.17 2.46; H 0.42 -1.02 2.94; C 0.60 1.06 2.14; H 1.65 1.28 2.28; C -0.34 1.90 1.51; H -0.13 2.86 1.06; C -0.83 -2.25 0.33; H -0.96 -2.63 1.34; C 0.33 -2.39 -0.46; H 1.25 -2.90 -0.17; C 0.07 -1.80 -1.73; H 0.76 -1.74 -2.56; C -1.24 -1.29 -1.72; H -1.71 -0.71 -2.51; C -1.80 -1.53 -0.44; H -2.81 -1.26 -0.13; F -0.73 1.31 -1.27; H 1.56 -0.63 0.47; H 1.33 0.04 -1.51; F 1.64 1.68 -0.21; H 1.62 0.79 -1.09"}], "lowest_complexes_found": [{"what": "the reactants' complex", "enthalpy_over_the_free_reactants_at_298_K_kJ_mol": {"ωB97M-V": -54.4, "PW6B95-D3(BJ)": -52.4, "PBE0-D3(BJ)": -54.2, "r²SCAN-D4": -54.6, "range": "2.2 kJ/mol, 4% of their mean size", "signs": "agree"}, "entropy_at_298_K_J_mol_K": -126.0, "parting": ["Ta–H 1.76 Å, order 0.92", "H–F 0.96 Å, order 0.86"], "forming": ["Ta–F 3.86 Å, order 0.04", "H–H 2.71 Å, order 0.00"], "other_bonds_between_the_two": ["F–H 1.52 Å, order 0.13"], "charge_on_the_first_reactants_atoms_e": 0.15}]}], "rates": {"°C": [100, 200, 300, 400], "log10_rate_constant_cm3_per_molecule_and_s": {"ωB97M-V": [-20.5, -19.0, -17.9, -17.2], "PW6B95-D3(BJ)": [-19.1, -17.9, -17.0, -16.4], "PBE0-D3(BJ)": [-20.5, -18.9, -17.9, -17.1], "r²SCAN-D4": [-17.4, -16.5, -15.9, -15.4], "range": [3.1, 2.5, 2.0, 1.8]}, "ωB97M-V_log10_chance_per_collision": [-11.2, -9.7, -8.7, -8.0], "ωB97M-V_limited_at_300_°C_by": "a saddle", "ωB97M-V_tunnelling_factor_at_the_highest_saddle": [1.3, 1.2, 1.1, 1.1]}, "run_times": ["search over shapes, conformers and spins, with the learned potential OrbMol-v2, 4 runs (2 to 24 atoms): 12 to 199 s each on 4 vCPUs (AMD EPYC, Intel Xeon).", "ωB97X-D3(BJ) relaxations and vibrations, and single points in four functionals, in PySCF (24 atoms): 6,101 s on 8 vCPUs (AMD EPYC).", "ωB97X-D3(BJ) relaxations and vibrations, and single points in four functionals, in PySCF, 2 runs (2 atoms): 8 to 10 s each on 4 vCPUs (AMD EPYC).", "ωB97X-D3(BJ) relaxations and vibrations, and single points in four functionals, in PySCF (24 atoms): 2,643 s on 16 vCPUs (AMD EPYC).", "search for a reaction's path, with the learned potential OrbMol-v2, 2 runs (26 atoms): 676 to 1,172 s each on 16 vCPUs (AMD EPYC, Intel Xeon).", "ωB97X-D3(BJ) saddle search and vibrations, and single points in four functionals, in PySCF (26 atoms): 1,469 s on 16 vCPUs (AMD EPYC).", "ωB97X-D3(BJ) relaxation of a complex, its vibrations, and single points in four functionals, in PySCF (26 atoms): 2,326 s on 16 vCPUs (Intel Xeon)."]}